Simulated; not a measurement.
{"formula": "ScCuIn", "space_group": "P-6m2", "property": "orbital make-up of the electronic states", "method": {"name": "r²SCAN, with Löwdin's projections of the states", "program": "our DFT code", "known_error": "In our tests on 61 crystals, our DFT code and VASP agreed within 0.05 eV on a centre and 1 point on a share nine times in ten, but another choice of orbitals often changes a share by 10 to 60% of itself, and typically moves a centre by 0.1 eV, or by 0.3 for an early metal's d and 0.7 for a metal's p."}, "notes": ["Our DFT code projects the states on free atoms' orbitals, made orthogonal by Löwdin's method, and our own script averages over energy, so counts and shares are approximate.", "A shell's centre is the mean energy of the middle 80% of its filled states, over all its element's atoms, and its marks are the means around their 10% and 90% points. Its count includes its share of the bonds, so a formally empty shell has one too.", "Energies are from the Fermi level, and states are counted down to −12 eV, or −17 for Sc 3d, In 5s and In 5p. A shell may have gaps between its marks, so its centre is a mean and needn't be a level. Weight in a distant band can pull a mark far out, and the centre too.", "Densities of states are of both spins, and are converged to about 5%, except beside narrow peaks and in dips. Those at the Fermi level are averaged over about 0.1 eV, so beside a steep edge they take in its tail.", "The rest of the states lies in shells that aren't named, such as most elements' outer s, or in no orbital, as between the atoms. Most metals' empty p shells aren't projected on, so their neighbours' counts and shares take in part of that weight.", "The d shell of Sc is wide enough to take in part of the neighbours' states, so its weight in the filled states and at the Fermi level can be too high.", "These states are calculated without spin–orbit coupling, which would split In 5p."], "structure": {"cell": {"a": 4.481, "c": 3.271}, "sites": [["Sc", "1a", 0, 0, 0], ["Cu", "1d", "1/3", "2/3", 0.5], ["In", "1f", "2/3", "1/3", 0.5]], "relaxed_in": "r²SCAN", "starting_structure": "a guess, made by putting other elements into a known structure and scaling its cell"}, "values": {"filled_shells": {"Sc 3d": {"electrons_per_atom": 1.8, "centre_eV": -1.81, "lower_mark_eV": -5.0, "upper_mark_eV": -0.2}, "Cu 3d": {"electrons_per_atom": 9.7, "centre_eV": -3.14, "lower_mark_eV": -3.7, "upper_mark_eV": -2.5}, "In 5s": {"electrons_per_atom": 1.2, "centre_eV": -6.15, "lower_mark_eV": -8.1, "upper_mark_eV": -2.3}, "In 5p": {"electrons_per_atom": 2.8, "centre_eV": -2.56, "lower_mark_eV": -5.7, "upper_mark_eV": -0.7}}, "states_at_the_fermi_level_per_eV_per_atom": 0.61, "mean_states_per_eV_per_atom_in_ranges_from_the_fermi_level": {"−1.5 to 0 eV": 0.57, "−0.3 to 0 eV": 0.48, "0 to 0.3 eV": 0.9, "0 to 1.5 eV": 0.59}, "shares_at_the_fermi_level_percent": {"Sc 3d": 64, "In 5p": 15, "Cu 3d": 6, "In 5s": 1, "the rest": 13}, "states_at_the_fermi_level_per_eV_per_atom_of_its_element": {"Sc 3d": 1.18, "Cu 3d": 0.12, "In 5s": 0.023, "In 5p": 0.28}}, "ground_state": {"method": "r²SCAN", "program": "our DFT code", "energy_above_hull_meV_per_atom": 68, "magnetic_order": "none"}, "notes_on_the_results": {"notes": ["Within 1.5 eV of the Fermi level the density of states, per eV and atom and averaged over about 0.1 eV, is highest (0.98) at +0.15 eV. It stays above half of that from −0.13 to +0.93 eV. Within 1.5 eV of the Fermi level it is lowest (0.38) at −0.50 eV.", "The remaining notes are on the crystal's structure and ground state.", "The crystal lies 68 meV per atom above another structure of this formula, one built by analogy with a form of YCuIn, in space group P-62m."]}, "run_times": {"this_property": ["Our DFT code, r²SCAN single point with density of states (3 atoms, 891 k-points, 5,780-point k-mesh for the density of states): 46 s on 4 vCPUs (Intel Xeon)."]}}